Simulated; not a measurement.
{"material": "P4/nmm BaHfN₂(001) on Pnma BaH₂(001)", "family": "junctions of semiconductors and insulators", "design": {"substrate": "BaH2", "film": "BaHfN2", "fit": 1}, "method": "One abrupt interface between two stoichiometric slabs in vacuum, at 0 K, with the film strained to the substrate. Indices are on the axes of each space group's standard setting. Each crystal was relaxed beforehand in r²SCAN+rVV10 in VASP. The learned potential PET-MAD ranked its faces and endings, and with D3 chose the arrangement, and but for magnetic metals and some other magnets set the film's thinning and inner displacements and each slab's far face, which DFT holds as they are. r²SCAN+rVV10 in our DFT code (PAW, 480 eV, dipole correction) relaxed up to 6 Å on each side of the interface, and the same atoms of each slab alone, for up to three pairs of endings. The values are those of the pair with the highest work of separation less the cost of its two cuts, which is the potential's less what the bare slabs gain in DFT. Band edges are those of the unstrained bulk crystals in HSE06, plus any spin–orbit shift, lined up by the atoms' potentials in each slab's middle, and followed to the interface along any field there. The spin–orbit shifts of BaH₂ and BaHfN₂ are from r²SCAN in VASP.", "check_against_measurements": {"summary": "The valence offsets were compared with published measurements on 103 pairs, whatever face was measured, and the conduction offsets on 40, many of them derived from measured gaps. They were 0.91 and 0.93 eV off (root mean square). Half of the valence offsets were within 0.38 eV, but 19 missed by over 1 eV, and the worst by 3.9 eV. Sorted afterwards, those with a face that is said to be made neutral by a partly filled plane, or with a warning of a field, did no better than predicting no change, and those with a gap of over 6 eV were about 1.2 eV off. The work and the dipole are unchecked. About a fifth of the library was added after this comparison: most of its magnets, ordered alloys and semimetals, every crystal of over 24 atoms, and those with Pr, Nd or a noble gas.", "properties": {"valence offset": {"bar": "missed, with a mean error in a change of 0.92 eV, against a bar of 0.35 and 1.76 for predicting no change", "least_change_taken_as_resolved": "0.95 eV"}, "conduction offset": {"bar": "missed, with a mean error in a change of 0.70 eV, against a bar of 0.35 and 1.42 for predicting no change", "least_change_taken_as_resolved": "0.95 eV"}}}, "warnings": ["Nothing tests how far the two crystals would react in time, or whether this interface could be grown. Other faces, endings or oxygen contents can give very different values."], "caution": "Some of these results are doubtful; see the notes after them.", "substrate": {"formula": "BaH2", "space_group": "Pnma", "lattice_lengths_A": [6.746, 4.127, 7.827], "face": "(001)", "cells_in_the_ending": 1, "outer_planes_before_relaxing": "H, Ba at 0.5 Å, H at 0.9 Å, H at 2.0 Å", "on_the_relaxed_bare_face": "each element's outermost atom lies at a depth of 0.0 Å for H and 0.3 Å for Ba", "hse06_gap_eV": 3.79, "r2scan_rvv10_gap_without_spin_orbit_coupling_eV": 3.29, "spin_orbit_coupling_included": true, "bare_ionisation_energy_eV": 4.51, "bare_electron_affinity_eV": 0.72}, "film": {"formula": "BaHfN2", "space_group": "P4/nmm", "lattice_lengths_A": [4.123, 4.123, 8.356], "face": "(001)", "cells_in_the_ending": 1, "outer_planes_before_relaxing": "BaN, Hf at 2.2 Å, N₂ at 2.9 Å", "on_the_relaxed_bare_face": "each element's outermost atom lies at a depth of 0.0 Å for Ba, 0.3 Å for N and 2.3 Å for Hf", "note": "The lattice lengths are the unstrained crystal's, and the bare levels the strained film's.", "hse06_gap_eV": 2.14, "r2scan_rvv10_gap_without_spin_orbit_coupling_eV": 1.6, "spin_orbit_coupling_included": true, "bare_ionisation_energy_eV": 2.39, "bare_electron_affinity_eV": 0.25}, "fit": "5 cells of BaHfN₂(001) on 3 of BaH₂(001), with [100] along [010], in 83.5 Å² and 210 atoms; the film is strained by +0.1% and −1.8% in the plane and +1.1% along its normal", "values": {"valence_offset_eV": 1.61, "conduction_offset_eV": -0.04, "work_of_separation_J_per_m2": 0.74, "shortest_distance_across_A": 2.59, "interface_dipole_eV": -0.51, "alignment": "between types I and II, as the two conduction edges are nearly level"}, "standard_errors": {}, "definitions": {"valence_offset_eV": "The film's valence edge less the substrate's.", "conduction_offset_eV": "The film's conduction edge less the substrate's.", "work_of_separation_J_per_m2": "The energy to part the interface into two relaxed slabs, with the film still strained.", "shortest_distance_across_A": "The shortest distance between an atom of the substrate and one of the film.", "interface_dipole_eV": "How far joining raises the film's levels against the substrate's, from where a common vacuum level puts them."}, "search": ["the learned potential PET-MAD, with D3's dispersion, relaxed 32 placings, and has a work of separation of 0.71 J/m² for this one", "BaH₂ ends, before relaxing and in one cell of its face, in H, Ba at 0.5 Å, H at 0.9 Å, H at 2.0 Å", "BaHfN₂ ends, before relaxing and in one cell of its face, in BaN, Hf at 2.2 Å, N₂ at 2.9 Å"], "other_endings": [], "bonding": "shortest distance across 2.59 Å (Ba–H, the film's atom first); contacts within 1.17 times their covalent radii and 0.7 Å of both atoms' shortest: Ba–H 3.6 per nm² at 2.59–2.71 Å, N–Ba 3.6 per nm² at 2.74–2.93 Å", "structure": {"cell_A": [[4.127, 0.0, 0.0], [0.0, 20.239, 0.0], [0.0, 0.0, 57.6]], "symbols": "H Ba H H Ba H H Ba H H Ba H H Ba H H Ba H H Ba H H Ba H H Ba H H Ba H H Ba H H Ba H H Ba H H Ba H H Ba H H Ba H H Ba H H Ba H H Ba H H Ba H H Ba H H Ba H H Ba H H Ba H H Ba H H Ba H H Ba H H Ba H H Ba H H Ba H Ba N Hf N N Hf N Ba Ba N Hf N N Hf N Ba Ba N Hf N N Hf N Ba Ba N Hf N N Hf N Ba Ba N Hf N N Hf N Ba Ba N Hf N N Hf N Ba Ba N Hf N N Hf N Ba Ba N Hf N N Hf N Ba Ba N Hf N N Hf N Ba Ba N Hf N N Hf N Ba Ba N Hf N N Hf N Ba Ba N Hf N N Hf N Ba Ba N Hf N N Hf N Ba Ba N Hf N N Hf N Ba Ba N Hf N N Hf N Ba", "substrate_atoms": 90, "positions_from_the_learned_potential_A": [[1.05, 20.04, 7.28], [3.1, 5.08, 7.51], [3.1, 2.51, 7.71], [1.03, 4.31, 8.87], [1.03, 1.73, 9.16], [3.09, 6.5, 9.77], [3.09, 3.17, 10.81], [1.03, 5.12, 11.33], [1.03, 0.97, 11.68], [3.1, 5.76, 12.76], [3.1, 1.62, 13.1], [1.03, 3.57, 13.63], [1.03, 0.2, 14.7], [3.1, 4.99, 15.23], [3.1, 2.39, 15.57], [1.03, 4.36, 16.67], [1.03, 1.75, 17.01], [3.1, 6.55, 17.55], [3.1, 3.17, 18.61], [1.03, 5.13, 19.14], [1.03, 0.98, 19.49], [3.09, 5.79, 20.58], [3.1, 1.59, 20.97], [1.03, 3.63, 21.53], [1.03, 0.07, 22.47], [3.09, 5.13, 23.06], [3.09, 2.58, 23.46], [1.03, 4.35, 24.75], [1.03, 1.68, 24.73], [3.09, 7.03, 25.07], [1.05, 6.55, 7.28], [3.1, 11.82, 7.51], [3.1, 9.26, 7.71], [1.03, 11.06, 8.87], [1.03, 8.48, 9.16], [3.09, 13.24, 9.77], [3.09, 9.92, 10.81], [1.03, 11.87, 11.33], [1.03, 7.72, 11.68], [3.1, 12.51, 12.76], [3.1, 8.37, 13.1], [1.03, 10.32, 13.63], [1.03, 6.95, 14.7], [3.1, 11.74, 15.23], [3.1, 9.14, 15.57], [1.03, 11.1, 16.67], [1.03, 8.5, 17.01], [3.1, 13.29, 17.55], [3.1, 9.92, 18.61], [1.03, 11.87, 19.14], [1.03, 7.73, 19.49], [3.09, 12.53, 20.45], [3.09, 8.37, 20.9], [1.03, 10.28, 21.47], [1.03, 7.03, 22.51], [3.09, 11.74, 22.84], [3.09, 9.24, 23.39], [1.02, 11.39, 24.57], [1.03, 8.7, 24.78], [3.09, 13.27, 24.83], [1.05, 13.3, 7.28], [3.1, 18.57, 7.51], [3.1, 16.0, 7.71], [1.03, 17.8, 8.87], [1.03, 15.22, 9.16], [3.09, 19.99, 9.77], [3.09, 16.66, 10.81], [1.03, 18.61, 11.33], [1.03, 14.47, 11.68], [3.1, 19.26, 12.76], [3.1, 15.11, 13.1], [1.03, 17.06, 13.63], [1.03, 13.69, 14.7], [3.1, 18.48, 15.23], [3.1, 15.88, 15.57], [1.03, 17.85, 16.67], [1.03, 15.25, 17.01], [3.1, 20.04, 17.55], [3.1, 16.67, 18.61], [1.03, 18.62, 19.14], [1.03, 14.47, 19.49], [3.09, 19.21, 20.61], [3.09, 15.09, 20.87], [1.03, 17.05, 21.47], [1.03, 13.51, 22.22], [3.1, 18.3, 23.1], [3.09, 15.67, 23.41], [1.03, 17.29, 24.73], [1.03, 14.66, 24.71], [3.09, 0.04, 24.87], [1.03, 14.18, 50.32], [3.08, 16.2, 49.94], [3.09, 16.2, 47.97], [1.02, 16.2, 47.28], [3.09, 14.18, 47.18], [1.02, 14.18, 46.51], [1.02, 14.18, 44.53], [3.09, 16.21, 44.29], [1.02, 14.18, 41.74], [3.09, 16.21, 41.51], [3.09, 16.21, 39.52], [1.02, 16.21, 38.83], [3.09, 14.18, 38.75], [1.02, 14.18, 38.06], [1.02, 14.18, 36.07], [3.09, 16.21, 35.84], [1.02, 14.18, 33.29], [3.09, 16.21, 33.06], [3.09, 16.17, 31.08], [1.02, 16.16, 30.41], [3.09, 14.17, 30.23], [1.02, 14.19, 29.5], [1.02, 14.25, 27.51], [3.08, 16.48, 27.23], [1.03, 10.13, 50.32], [3.08, 12.15, 49.94], [3.09, 12.16, 47.97], [1.02, 12.16, 47.28], [3.09, 10.13, 47.18], [1.02, 10.13, 46.51], [1.02, 10.13, 44.53], [3.09, 12.16, 44.29], [1.02, 10.13, 41.74], [3.09, 12.16, 41.51], [3.09, 12.16, 39.52], [1.02, 12.16, 38.83], [3.09, 10.13, 38.75], [1.02, 10.13, 38.06], [1.02, 10.13, 36.07], [3.09, 12.16, 35.84], [1.02, 10.13, 33.29], [3.09, 12.16, 33.06], [3.09, 12.18, 31.04], [1.02, 12.17, 30.33], [3.09, 10.14, 30.27], [1.02, 10.14, 29.57], [1.02, 9.98, 27.59], [3.11, 12.08, 27.09], [1.03, 6.08, 50.32], [3.08, 8.1, 49.94], [3.09, 8.11, 47.97], [1.02, 8.11, 47.28], [3.09, 6.08, 47.18], [1.02, 6.09, 46.51], [1.02, 6.09, 44.53], [3.09, 8.11, 44.29], [1.02, 6.09, 41.74], [3.09, 8.11, 41.51], [3.09, 8.11, 39.52], [1.02, 8.11, 38.83], [3.09, 6.09, 38.75], [1.02, 6.09, 38.06], [1.02, 6.09, 36.07], [3.09, 8.11, 35.84], [1.02, 6.09, 33.29], [3.09, 8.11, 33.06], [3.09, 8.13, 31.09], [1.02, 8.12, 30.4], [3.09, 6.08, 30.38], [1.02, 6.04, 29.72], [1.02, 6.08, 27.77], [3.09, 7.97, 27.64], [1.03, 2.04, 50.32], [3.08, 4.06, 49.94], [3.09, 4.06, 47.97], [1.02, 4.06, 47.28], [3.09, 2.04, 47.18], [1.02, 2.04, 46.51], [1.02, 2.04, 44.53], [3.09, 4.06, 44.29], [1.02, 2.04, 41.74], [3.09, 4.06, 41.51], [3.09, 4.06, 39.52], [1.02, 4.06, 38.83], [3.09, 2.04, 38.75], [1.02, 2.04, 38.06], [1.02, 2.04, 36.07], [3.09, 4.06, 35.84], [1.02, 2.04, 33.29], [3.09, 4.06, 33.06], [3.09, 4.02, 31.08], [1.02, 4.02, 30.45], [3.09, 2.04, 30.21], [1.02, 2.07, 29.52], [1.02, 2.03, 27.51], [3.08, 4.31, 27.06], [1.03, 18.23, 50.32], [3.08, 0.01, 49.94], [3.09, 0.01, 47.97], [1.02, 0.01, 47.28], [3.09, 18.23, 47.18], [1.02, 18.23, 46.51], [1.02, 18.23, 44.53], [3.09, 0.01, 44.29], [1.02, 18.23, 41.74], [3.09, 0.01, 41.51], [3.09, 0.01, 39.52], [1.02, 0.01, 38.83], [3.09, 18.23, 38.75], [1.02, 18.23, 38.06], [1.02, 18.23, 36.07], [3.09, 0.01, 35.84], [1.02, 18.23, 33.29], [3.09, 0.01, 33.06], [3.09, 0.05, 31.07], [1.02, 0.07, 30.38], [3.09, 18.23, 30.41], [1.02, 18.22, 29.74], [1.02, 18.24, 27.8], [3.1, 20.17, 27.48]], "relaxed_positions_A": [[1.05, 20.04, 7.28], [3.1, 5.08, 7.51], [3.1, 2.51, 7.71], [1.03, 4.31, 8.87], [1.03, 1.73, 9.16], [3.09, 6.5, 9.77], [3.09, 3.17, 10.81], [1.03, 5.12, 11.33], [1.03, 0.97, 11.68], [3.1, 5.76, 12.76], [3.1, 1.62, 13.1], [1.03, 3.57, 13.63], [1.03, 0.2, 14.7], [3.1, 4.99, 15.23], [3.1, 2.39, 15.57], [1.03, 4.36, 16.67], [1.03, 1.75, 17.01], [3.1, 6.55, 17.55], [3.1, 3.17, 18.61], [1.03, 5.13, 19.14], [1.03, 0.98, 19.49], [3.1, 5.77, 20.61], [3.1, 1.58, 21.0], [1.03, 3.6, 21.55], [1.03, 0.08, 22.44], [3.09, 5.14, 23.1], [3.09, 2.59, 23.51], [1.03, 4.35, 24.79], [1.03, 1.69, 24.78], [3.09, 7.06, 25.1], [1.05, 6.55, 7.28], [3.1, 11.82, 7.51], [3.1, 9.26, 7.71], [1.03, 11.06, 8.87], [1.03, 8.48, 9.16], [3.09, 13.24, 9.77], [3.09, 9.92, 10.81], [1.03, 11.87, 11.33], [1.03, 7.72, 11.68], [3.1, 12.51, 12.76], [3.1, 8.37, 13.1], [1.03, 10.32, 13.63], [1.03, 6.95, 14.7], [3.1, 11.74, 15.23], [3.1, 9.14, 15.57], [1.03, 11.1, 16.67], [1.03, 8.5, 17.01], [3.1, 13.29, 17.55], [3.1, 9.92, 18.61], [1.03, 11.87, 19.14], [1.03, 7.73, 19.49], [3.1, 12.51, 20.46], [3.09, 8.36, 20.93], [1.03, 10.27, 21.45], [1.03, 7.0, 22.49], [3.09, 11.74, 22.84], [3.09, 9.27, 23.44], [1.03, 11.45, 24.59], [1.03, 8.75, 24.88], [3.09, 13.26, 24.81], [1.05, 13.3, 7.28], [3.1, 18.57, 7.51], [3.1, 16.0, 7.71], [1.03, 17.8, 8.87], [1.03, 15.22, 9.16], [3.09, 19.99, 9.77], [3.09, 16.66, 10.81], [1.03, 18.61, 11.33], [1.03, 14.47, 11.68], [3.1, 19.26, 12.76], [3.1, 15.11, 13.1], [1.03, 17.06, 13.63], [1.03, 13.69, 14.7], [3.1, 18.48, 15.23], [3.1, 15.88, 15.57], [1.03, 17.85, 16.67], [1.03, 15.25, 17.01], [3.1, 20.04, 17.55], [3.1, 16.67, 18.61], [1.03, 18.62, 19.14], [1.03, 14.47, 19.49], [3.1, 19.18, 20.63], [3.1, 15.09, 20.88], [1.03, 17.03, 21.46], [1.03, 13.5, 22.19], [3.1, 18.29, 23.1], [3.09, 15.67, 23.44], [1.04, 17.3, 24.74], [1.03, 14.63, 24.75], [3.09, 0.01, 24.88], [1.03, 14.17, 50.28], [3.08, 16.19, 49.91], [3.09, 16.19, 47.94], [1.02, 16.19, 47.25], [3.09, 14.17, 47.15], [1.02, 14.17, 46.48], [1.02, 14.17, 44.5], [3.09, 16.2, 44.26], [1.02, 14.17, 41.71], [3.09, 16.2, 41.48], [3.09, 16.2, 39.49], [1.02, 16.2, 38.8], [3.09, 14.17, 38.72], [1.02, 14.17, 38.03], [1.02, 14.17, 36.04], [3.09, 16.2, 35.81], [1.02, 14.17, 33.26], [3.09, 16.2, 33.02], [3.09, 16.16, 31.05], [1.02, 16.16, 30.39], [3.09, 14.16, 30.21], [1.02, 14.19, 29.48], [1.02, 14.25, 27.49], [3.08, 16.52, 27.18], [1.03, 10.12, 50.28], [3.08, 12.14, 49.91], [3.09, 12.15, 47.94], [1.02, 12.15, 47.25], [3.09, 10.12, 47.15], [1.02, 10.12, 46.48], [1.02, 10.12, 44.5], [3.09, 12.15, 44.26], [1.02, 10.12, 41.71], [3.09, 12.15, 41.48], [3.09, 12.15, 39.49], [1.02, 12.15, 38.8], [3.09, 10.12, 38.72], [1.02, 10.12, 38.03], [1.02, 10.12, 36.04], [3.09, 12.15, 35.81], [1.02, 10.12, 33.26], [3.09, 12.15, 33.02], [3.09, 12.16, 31.01], [1.02, 12.16, 30.29], [3.09, 10.13, 30.24], [1.02, 10.13, 29.54], [1.02, 9.96, 27.55], [3.09, 12.1, 27.13], [1.03, 6.07, 50.28], [3.08, 8.09, 49.91], [3.09, 8.1, 47.94], [1.02, 8.1, 47.25], [3.09, 6.07, 47.15], [1.02, 6.08, 46.48], [1.02, 6.08, 44.5], [3.09, 8.1, 44.26], [1.02, 6.08, 41.71], [3.09, 8.1, 41.48], [3.09, 8.1, 39.49], [1.02, 8.1, 38.8], [3.09, 6.08, 38.72], [1.02, 6.08, 38.03], [1.02, 6.08, 36.04], [3.09, 8.1, 35.81], [1.02, 6.08, 33.26], [3.09, 8.1, 33.02], [3.09, 8.12, 31.06], [1.02, 8.11, 30.36], [3.09, 6.07, 30.35], [1.02, 6.03, 29.7], [1.02, 6.07, 27.75], [3.09, 7.94, 27.66], [1.03, 2.02, 50.28], [3.08, 4.05, 49.91], [3.09, 4.05, 47.94], [1.02, 4.05, 47.25], [3.09, 2.03, 47.15], [1.02, 2.03, 46.48], [1.02, 2.03, 44.5], [3.09, 4.05, 44.26], [1.02, 2.03, 41.71], [3.09, 4.05, 41.48], [3.09, 4.05, 39.49], [1.02, 4.05, 38.8], [3.09, 2.03, 38.72], [1.02, 2.03, 38.03], [1.02, 2.03, 36.04], [3.09, 4.05, 35.81], [1.02, 2.03, 33.26], [3.09, 4.05, 33.02], [3.09, 4.02, 31.05], [1.02, 4.02, 30.42], [3.09, 2.03, 30.2], [1.02, 2.07, 29.51], [1.02, 2.02, 27.5], [3.08, 4.31, 27.03], [1.03, 18.22, 50.28], [3.08, -0.0, 49.91], [3.09, 0.0, 47.94], [1.02, 0.0, 47.25], [3.09, 18.22, 47.15], [1.02, 18.22, 46.48], [1.02, 18.22, 44.5], [3.09, 0.0, 44.26], [1.02, 18.22, 41.71], [3.09, 0.0, 41.48], [3.09, 0.0, 39.49], [1.02, 0.0, 38.8], [3.09, 18.22, 38.72], [1.02, 18.22, 38.03], [1.02, 18.22, 36.04], [3.09, 0.0, 35.81], [1.02, 18.22, 33.26], [3.09, 0.0, 33.02], [3.09, 0.04, 31.05], [1.02, 0.05, 30.35], [3.09, 18.23, 30.37], [1.02, 18.21, 29.71], [1.02, 18.23, 27.77], [3.09, 20.18, 27.51]], "largest_force_eV_per_A": 0.023}, "notes_on_the_results": {"warnings": ["The comparison with measurements had no search of the whole zone, and took every spin–orbit shift from r²SCAN, so it doesn't test how the edges of BaH₂ are found here."]}, "run_times": ["structure search with the learned potential PET-MAD and D3 (210 atoms): 383 s on 16 vCPUs (AMD EPYC).", "r²SCAN+rVV10 potentials and edges of a bulk crystal in our DFT code, 2 runs (8 to 12 atoms): 6 s each on 16 vCPUs (AMD EPYC).", "HSE06 band edges of a bulk crystal in our DFT code, 2 runs (8 to 12 atoms): 8 to 14 s each on 16 vCPUs (Intel Xeon).", "r²SCAN+rVV10 relaxation of a slab in our DFT code, 3 runs (90 to 210 atoms): 52 to 1,565 s each on 16 vCPUs (AMD EPYC, Intel Xeon).", "r²SCAN+rVV10 single point of a slab in our DFT code, 3 runs (90 to 210 atoms): 24 to 791 s each on 16 vCPUs (AMD EPYC, Intel Xeon).", "HSE06 band edges of BaH₂, at listed points and over the zone, in our DFT code (12 atoms): 13 s on 16 vCPUs (Intel Xeon).", "HSE06 band edges of BaHfN₂, at listed points and over the zone, in our DFT code (8 atoms): 14 s on 16 vCPUs (AMD EPYC)."]}